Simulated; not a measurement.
{"series": "Single impacts of Kr at 25 eV on amorphous SiO₂, along the normal, aimed at a point 0.1 Å from the highest atom of the first element in the host's formula", "what_changes": "the surface's ending or coverage, and with it the atoms at the aim", "about": "These values are gathered from the members' own records, and the series may have further members that aren't given here. A pair of members is compared in the methods that have both. The methods disagree on it if two put it in opposite orders, each by more than any stated margin, and it's otherwise too close to tell if one is within that margin. Signs are counted likewise. A percentage is null where the mean size is within the margin. Agreement between methods doesn't show that they're right.", "quantities": [{"quantity": "the share of its energy that the projectile takes away, in %", "methods_and_checks": ["Each value is from one trajectory of a neutral atom into a slab at rest, by Born–Oppenheimer dynamics in VASP in the functional that is named. It hasn't been checked against measurements. The periodic cells are small, which can change what leaves and the damage. Such cells were tested against much larger ones with Ar, on a learned potential. Where either cell lost an atom off its top, both lost as many in about 70%. The counts of broken bonds differed by 28% of their mean. Bonds are judged by distance."], "members": [{"member": "a rearranged form of amorphous SiO₂ with F", "note": "In r²SCAN: The Kr is reflected, and keeps 0.54 eV (2.1% of its energy). Nothing else leaves within 468 fs. Once relaxed, atoms of the slab that have moved by over 1 Å: 1 Si, 3 O and 2 F (the deepest began 2.0 Å beneath the host's top). The furthest move is 7.35 Å. Bonds between its remaining atoms that are broken: 1 Si–F. New ones: 1 Si–F and 1 Si–O (1.66 to 1.77 Å). Its own record lists a doubt.", "r²SCAN": 2.1}, {"member": "amorphous SiO₂ with 1.4 free OH per nm²", "note": "In r²SCAN: The Kr is reflected, and keeps 0.51 eV (2.1% of its energy). Nothing else leaves within 405 fs. Once relaxed, atoms of the slab that have moved by over 1 Å: 2 Si, 5 O and 2 H (the deepest began 4.1 Å beneath the host's top), of which 1 took a like atom's place. The furthest move is 3.00 Å. Bonds between its remaining atoms that are broken: 3 Si–O. New ones: 4 Si–O (1.63 to 2.09 Å). Its own record lists a doubt.", "r²SCAN": 2.1}, {"member": "amorphous SiO₂ with 4.1 Si–CH₃ per nm²", "note": "In r²SCAN: The Kr is reflected, and keeps 1.39 eV (5.6% of its energy). Nothing else leaves within 374 fs. Once relaxed, atoms of the slab that have moved by over 1 Å: 3 C, 1 O and 12 H (the deepest began 1.2 Å beneath the host's top), of which 8 took a like atom's place (7 with no change of bonds, as when a group turns). The furthest move is 4.23 Å. Bonds between its remaining atoms that are broken: none. New ones: none. Its own record lists a doubt.", "r²SCAN": 5.6}]}, {"quantity": "the projectile's greatest depth beneath the top layer of Si atoms, in Å", "methods_and_checks": ["Each value is from one trajectory of a neutral atom into a slab at rest, by Born–Oppenheimer dynamics in VASP in the functional that is named. It hasn't been checked against measurements. That layer's height is the one above which the slab at rest has about one such atom per 30 Å²."], "members": [{"member": "a rearranged form of amorphous SiO₂ with F", "note": "Its highest Si, which is bonded to 3 O and 1 F, lies 1.1 Å above that layer, and its highest atom of any kind 2.3 Å. Its own record lists a doubt.", "r²SCAN": -2.22}, {"member": "amorphous SiO₂ with 1.4 free OH per nm²", "note": "Its highest Si, which is bonded to 4 O, lies 0.7 Å above that layer, and its highest atom of any kind 1.8 Å. Its own record lists a doubt.", "r²SCAN": -1.94}, {"member": "amorphous SiO₂ with 4.1 Si–CH₃ per nm²", "note": "Its highest Si, which is bonded to 1 C and 3 O, lies 0.6 Å above that layer, and its highest atom of any kind 2.8 Å. Its own record lists a doubt.", "r²SCAN": -1.76}]}, {"quantity": "the greatest kinetic energy of any of the slab's atoms, in eV", "methods_and_checks": ["Each value is from one trajectory of a neutral atom into a slab at rest, by Born–Oppenheimer dynamics in VASP in the functional that is named. It hasn't been checked against measurements."], "members": [{"member": "a rearranged form of amorphous SiO₂ with F", "note": "Its own record lists a doubt.", "r²SCAN": 7.85}, {"member": "amorphous SiO₂ with 1.4 free OH per nm²", "note": "Its own record lists a doubt.", "r²SCAN": 4.39}, {"member": "amorphous SiO₂ with 4.1 Si–CH₃ per nm²", "note": "Its own record lists a doubt.", "r²SCAN": 3.83}]}, {"quantity": "the potential energy at the step with the greatest force on the projectile, in eV", "methods_and_checks": ["Single points in VASP on structures from one r²SCAN trajectory for each member, counted from the slab at rest and the projectile far away. All the methods share those structures, and what an impact leaves is partly chance, so their agreement doesn't make a jump between members a trend. No such energy has been checked against a measurement."], "members": [{"member": "a rearranged form of amorphous SiO₂ with F", "note": "Its own record lists a doubt.", "r²SCAN": 11.06, "r²SCAN+rVV10": 10.92, "PBEsol": 10.51, "RPBE": 11.4}, {"member": "amorphous SiO₂ with 1.4 free OH per nm²", "note": "Its own record lists a doubt.", "r²SCAN": 10.78, "r²SCAN+rVV10": 10.63, "PBEsol": 10.22, "RPBE": 11.34}, {"member": "amorphous SiO₂ with 4.1 Si–CH₃ per nm²", "note": "Its own record lists a doubt.", "r²SCAN": 11.42, "r²SCAN+rVV10": 11.24, "PBEsol": 10.8, "RPBE": 12.09}], "agreement": {"margin": 0.2, "all methods": {"on_each_member's_sign": {"agree": 3, "disagree": 0}, "on_each_pair's_order": {"agree": 2, "disagree": 0, "too_close_to_tell": 1}}, "r²SCAN+rVV10 against r²SCAN": {"on_each_member's_sign": {"agree": 3, "disagree": 0}, "on_each_pair's_order": {"agree": 3, "disagree": 0}, "mean_difference": -0.157, "mean_absolute_difference_as_percent_of_the_mean_size": 1.4, "mean_absolute_difference_in_changes_between_members_as_percent_of_their_mean_size": 6.2}, "PBEsol against r²SCAN": {"on_each_member's_sign": {"agree": 3, "disagree": 0}, "on_each_pair's_order": {"agree": 3, "disagree": 0}, "mean_difference": -0.577, "mean_absolute_difference_as_percent_of_the_mean_size": 5.2, "mean_absolute_difference_in_changes_between_members_as_percent_of_their_mean_size": 10.9}, "RPBE against r²SCAN": {"on_each_member's_sign": {"agree": 3, "disagree": 0}, "on_each_pair's_order": {"agree": 2, "disagree": 0, "too_close_to_tell": 1}, "mean_difference": 0.523, "mean_absolute_difference_as_percent_of_the_mean_size": 4.7, "mean_absolute_difference_in_changes_between_members_as_percent_of_their_mean_size": 51.6}}}, {"quantity": "the lasting energy of the relaxed slab and of all that left it, in eV", "methods_and_checks": ["Single points in VASP on structures from one r²SCAN trajectory for each member, counted from the slab at rest and the projectile far away. All the methods share those structures, and what an impact leaves is partly chance, so their agreement doesn't make a jump between members a trend. No such energy has been checked against a measurement. The periodic cells are small, which can change what leaves and the damage. Such cells were tested against much larger ones with Ar, on a learned potential. Where either cell lost an atom off its top, both lost as many in about 70%. The counts of broken bonds differed by 28% of their mean. Bonds are judged by distance."], "members": [{"member": "a rearranged form of amorphous SiO₂ with F", "note": "Its own record lists a doubt.", "r²SCAN": 5.54, "r²SCAN+rVV10": 5.36, "PBEsol": 5.14, "RPBE": 5.89}, {"member": "amorphous SiO₂ with 1.4 free OH per nm²", "note": "Its own record lists a doubt.", "r²SCAN": 3.68, "r²SCAN+rVV10": 3.44, "PBEsol": 3.41, "RPBE": 4.13}, {"member": "amorphous SiO₂ with 4.1 Si–CH₃ per nm²", "note": "Its own record lists a doubt.", "r²SCAN": 0.22, "r²SCAN+rVV10": 0.23, "PBEsol": 0.27, "RPBE": 0.14}], "agreement": {"margin": 0.3, "all methods": {"on_each_member's_sign": {"agree": 2, "disagree": 0, "too_close_to_tell": 1}, "on_each_pair's_order": {"agree": 3, "disagree": 0}}, "r²SCAN+rVV10 against r²SCAN": {"on_each_member's_sign": {"agree": 2, "disagree": 0, "too_close_to_tell": 1}, "on_each_pair's_order": {"agree": 3, "disagree": 0}, "mean_difference": -0.137, "mean_absolute_difference_as_percent_of_the_mean_size": 4.6, "mean_absolute_difference_in_changes_between_members_as_percent_of_their_mean_size": 4.7}, "PBEsol against r²SCAN": {"on_each_member's_sign": {"agree": 2, "disagree": 0, "too_close_to_tell": 1}, "on_each_pair's_order": {"agree": 3, "disagree": 0}, "mean_difference": -0.207, "mean_absolute_difference_as_percent_of_the_mean_size": 7.6, "mean_absolute_difference_in_changes_between_members_as_percent_of_their_mean_size": 8.5}, "RPBE against r²SCAN": {"on_each_member's_sign": {"agree": 2, "disagree": 0, "too_close_to_tell": 1}, "on_each_pair's_order": {"agree": 3, "disagree": 0}, "mean_difference": 0.24, "mean_absolute_difference_as_percent_of_the_mean_size": 9.3, "mean_absolute_difference_in_changes_between_members_as_percent_of_their_mean_size": 10.0}}}]}